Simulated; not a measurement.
{"material": "P3₁21 Te(10-10) on R-3m Bi₂GeTe₄(0001)", "family": "junctions of semiconductors and insulators", "design": {"substrate": "Bi2GeTe4", "film": "Te", "fit": 1}, "method": "One abrupt interface between two stoichiometric slabs in vacuum, at 0 K, with the film strained to the substrate. Indices are on the axes of each space group's standard setting. Each crystal was relaxed beforehand in r²SCAN+rVV10 in VASP. The learned potential PET-MAD ranked its faces and endings, and with D3 chose the arrangement, and but for magnetic metals and some other magnets set the film's thinning and inner displacements and each slab's far face, which DFT holds as they are. r²SCAN+rVV10 in our DFT code (PAW, 480 eV, dipole correction) relaxed up to 6 Å on each side of the interface, and the same atoms of each slab alone, for up to three pairs of endings. The values are those of the pair with the highest work of separation less the cost of its two cuts, which is the potential's less what the bare slabs gain in DFT. Band edges are those of the unstrained bulk crystals in HSE06, plus any spin–orbit shift, lined up by the atoms' potentials in each slab's middle, and followed to the interface along any field there. The spin–orbit shifts of Bi₂GeTe₄ and Te are HSE06's own, on that build. They're how far the whole zone's edges move, against the mean potential, when the coupling is turned on.", "check_against_measurements": {"summary": "The valence offsets were compared with published measurements on 103 pairs, whatever face was measured, and the conduction offsets on 40, many of them derived from measured gaps. They were 0.91 and 0.93 eV off (root mean square). Half of the valence offsets were within 0.38 eV, but 19 missed by over 1 eV, and the worst by 3.9 eV. Sorted afterwards, those with a face that is said to be made neutral by a partly filled plane, or with a warning of a field, did no better than predicting no change, and those with a gap of over 6 eV were about 1.2 eV off. The work and the dipole are unchecked. About a fifth of the library was added after this comparison: most of its magnets, ordered alloys and semimetals, every crystal of over 24 atoms, and those with Pr, Nd or a noble gas.", "properties": {"valence offset": {"bar": "missed, with a mean error in a change of 0.92 eV, against a bar of 0.35 and 1.76 for predicting no change", "least_change_taken_as_resolved": "0.95 eV"}, "conduction offset": {"bar": "missed, with a mean error in a change of 0.70 eV, against a bar of 0.35 and 1.42 for predicting no change", "least_change_taken_as_resolved": "0.95 eV"}}}, "known_limit": "Our DFT code often warns that a k-mesh, which is shifted off Γ, lacks the crystal's symmetry. For 107 bulk crystals with that warning, the HSE06 gaps were within 0.1 eV of VASP's. Its effect on the slabs is untested.", "warnings": ["Nothing tests how far the two crystals would react in time, or whether this interface could be grown. Other faces, endings or oxygen contents can give very different values."], "caution": "Some of these results are doubtful; see the notes after them.", "substrate": {"formula": "Bi2GeTe4", "space_group": "R-3m", "lattice_lengths_A": [4.333, 4.333, 42.277], "face": "(0001)", "cells_in_the_ending": 1, "outer_planes_before_relaxing": "Te, Bi at 1.7 Å", "on_the_relaxed_bare_face": "each element's outermost atom lies at a depth of 0.0 Å for Te, 1.7 Å for Bi and 5.5 Å for Ge", "hse06_gap_eV": 0.11, "r2scan_rvv10_gap_without_spin_orbit_coupling_eV": 0.88, "spin_orbit_coupling_included": true, "bare_ionisation_energy_eV": 5.12, "bare_electron_affinity_eV": 5.01}, "film": {"formula": "Te", "space_group": "P3_121", "lattice_lengths_A": [4.467, 4.467, 5.95], "face": "(10-10)", "cells_in_the_ending": 1, "outer_planes_before_relaxing": "Te, Te at 1.0 Å, Te at 2.1 Å", "note": "The lattice lengths are the unstrained crystal's, and the bare levels the strained film's.", "hse06_gap_eV": 0.36, "r2scan_rvv10_gap_without_spin_orbit_coupling_eV": 0.34, "spin_orbit_coupling_included": true, "bare_ionisation_energy_eV": 4.75, "bare_electron_affinity_eV": 4.39}, "fit": "6 cells of Te(10-10) on 10 of Bi₂GeTe₄(0001), with [1-21-3] along [10-10], in 162.6 Å² and 248 atoms; the film is strained by +3.9% and −1.8% in the plane and −2.0% along its normal", "values": {"valence_offset_eV": null, "conduction_offset_eV": null, "work_of_separation_J_per_m2": 0.24, "shortest_distance_across_A": 3.44, "interface_dipole_eV": null, "alignment": null}, "standard_errors": {}, "definitions": {"valence_offset_eV": "The film's valence edge less the substrate's.", "conduction_offset_eV": "The film's conduction edge less the substrate's.", "work_of_separation_J_per_m2": "The energy to part the interface into two relaxed slabs, with the film still strained.", "shortest_distance_across_A": "The shortest distance between an atom of the substrate and one of the film.", "interface_dipole_eV": "How far joining raises the film's levels against the substrate's, from where a common vacuum level puts them."}, "search": ["the learned potential PET-MAD, with D3's dispersion, relaxed 32 placings, and has a work of separation of 0.25 J/m² for this one", "Bi₂GeTe₄ ends, before relaxing and in one cell of its face, in Te, Bi at 1.7 Å", "Te ends, before relaxing and in one cell of its face, in Te, Te at 1.0 Å, Te at 2.1 Å", "Te is chiral, and the search may have laid it in either hand"], "other_endings": [], "bonding": "shortest distance across 3.44 Å (Te–Te, the film's atom first); contacts within 1.17 times their covalent radii and 0.7 Å of both atoms' shortest: none", "structure": {"cell_A": [[0.0, 7.504, 0.0], [-21.663, 0.0, 0.0], [0.0, 0.0, 64.0]], "symbols": "Te Bi Te Ge Te Bi Te Te Bi Te Ge Te Bi Te Te Bi Te Ge Te Bi Te Te Bi Te Ge Te Bi Te Te Bi Te Ge Te Bi Te Te Bi Te Ge Te Bi Te Te Bi Te Ge Te Bi Te Te Bi Te Ge Te Bi Te Te Bi Te Ge Te Bi Te Te Bi Te Ge Te Bi Te Te Bi Te Ge Te Bi Te Te Bi Te Ge Te Bi Te Te Bi Te Ge Te Bi Te Te Bi Te Ge Te Bi Te Te Bi Te Ge Te Bi Te Te Bi Te Ge Te Bi Te Te Bi Te Ge Te Bi Te Te Bi Te Ge Te Bi Te Te Bi Te Ge Te Bi Te Te Bi Te Ge Te Bi Te Te Te Te Te Te Te Te Te Te Te Te Te Te Te Te Te Te Te Te Te Te Te Te Te Te Te Te Te Te Te Te Te Te Te Te Te Te Te Te Te Te Te Te Te Te Te Te Te Te Te Te Te Te Te Te Te Te Te Te Te Te Te Te Te Te Te Te Te Te Te Te Te Te Te Te Te Te Te Te Te Te Te Te Te Te Te Te Te Te Te Te Te Te Te Te Te Te Te Te Te Te Te Te Te Te Te Te Te", "substrate_atoms": 140, "positions_from_the_learned_potential_A": [[-15.16, 1.25, 7.4], [-19.49, 3.75, 9.14], [-17.33, 2.5, 11.25], [-15.16, 1.25, 12.88], [-19.5, 3.75, 14.53], [-17.33, 2.5, 16.62], [-15.16, 1.25, 18.37], [-15.16, 3.75, 21.49], [-17.33, 2.5, 23.24], [-15.16, 1.25, 25.33], [-17.33, 0.0, 26.98], [-17.34, 2.51, 28.63], [-15.18, 1.25, 30.74], [-17.33, 0.02, 32.51], [-17.33, 5.0, 7.4], [-21.66, 0.0, 9.14], [-19.49, 6.26, 11.25], [-17.33, 5.0, 12.88], [-21.66, 7.5, 14.53], [-19.5, 6.25, 16.62], [-17.33, 5.0, 18.37], [-17.33, 7.5, 21.49], [-19.5, 6.25, 23.24], [-17.33, 5.0, 25.33], [-19.5, 3.75, 26.98], [-19.49, 6.25, 28.62], [-17.31, 5.01, 30.75], [-19.57, 3.76, 32.39], [-10.83, 1.25, 7.4], [-15.16, 3.75, 9.14], [-13.0, 2.5, 11.25], [-10.83, 1.25, 12.88], [-15.16, 3.75, 14.53], [-13.0, 2.5, 16.62], [-10.83, 1.25, 18.37], [-10.83, 3.75, 21.49], [-13.0, 2.5, 23.24], [-10.83, 1.25, 25.33], [-13.0, 0.0, 26.98], [-13.0, 2.5, 28.62], [-10.83, 1.25, 30.73], [-13.0, 7.5, 32.46], [-12.99, 5.0, 7.4], [-17.32, 0.0, 9.14], [-15.16, 6.26, 11.25], [-13.0, 5.0, 12.88], [-17.33, 7.5, 14.53], [-15.16, 6.25, 16.62], [-13.0, 5.0, 18.37], [-13.0, 7.5, 21.49], [-15.16, 6.25, 23.24], [-13.0, 5.0, 25.33], [-15.16, 3.75, 26.98], [-15.17, 6.25, 28.63], [-13.01, 4.98, 30.74], [-15.17, 3.75, 32.52], [-6.5, 1.25, 7.4], [-10.83, 3.75, 9.14], [-8.66, 2.5, 11.25], [-6.5, 1.25, 12.88], [-10.83, 3.75, 14.53], [-8.67, 2.5, 16.62], [-6.5, 1.25, 18.37], [-6.5, 3.75, 21.49], [-8.67, 2.5, 23.24], [-6.5, 1.25, 25.33], [-8.67, 0.0, 26.98], [-8.68, 2.52, 28.61], [-6.53, 1.27, 30.69], [-8.67, 0.03, 32.5], [-8.66, 5.0, 7.4], [-12.99, 0.0, 9.14], [-10.83, 6.26, 11.25], [-8.67, 5.0, 12.88], [-13.0, 7.5, 14.53], [-10.83, 6.25, 16.62], [-8.67, 5.0, 18.37], [-8.67, 7.5, 21.49], [-10.83, 6.25, 23.24], [-8.67, 5.0, 25.33], [-10.83, 3.75, 26.98], [-10.83, 6.25, 28.63], [-8.66, 5.03, 30.74], [-10.82, 3.76, 32.49], [-2.16, 1.25, 7.4], [-6.49, 3.75, 9.14], [-4.33, 2.5, 11.25], [-2.17, 1.25, 12.88], [-6.5, 3.75, 14.53], [-4.33, 2.5, 16.62], [-2.17, 1.25, 18.37], [-2.17, 3.75, 21.49], [-4.33, 2.5, 23.24], [-2.17, 1.25, 25.33], [-4.33, 0.0, 26.98], [-4.33, 2.5, 28.61], [-2.16, 1.26, 30.71], [-4.36, 0.03, 32.4], [-4.33, 5.0, 7.4], [-8.66, 0.0, 9.14], [-6.5, 6.26, 11.25], [-4.33, 5.0, 12.88], [-8.67, 7.5, 14.53], [-6.5, 6.25, 16.62], [-4.33, 5.0, 18.37], [-4.33, 7.5, 21.49], [-6.5, 6.25, 23.24], [-4.33, 5.0, 25.33], [-6.5, 3.75, 26.98], [-6.5, 6.27, 28.61], [-4.32, 5.0, 30.69], [-6.44, 3.78, 32.44], [-19.49, 1.25, 7.4], [-2.16, 3.75, 9.14], [-21.66, 2.5, 11.25], [-19.5, 1.25, 12.88], [-2.17, 3.75, 14.53], [-21.66, 2.5, 16.62], [-19.5, 1.25, 18.37], [-19.5, 3.75, 21.49], [-21.66, 2.5, 23.24], [-19.5, 1.25, 25.33], [0.0, 0.0, 26.98], [-21.66, 2.47, 28.59], [-19.49, 1.22, 30.7], [-0.0, 7.43, 32.42], [-21.66, 5.0, 7.4], [-4.33, 0.0, 9.14], [-2.16, 6.26, 11.25], [-21.66, 5.0, 12.88], [-4.33, 7.5, 14.53], [-2.17, 6.25, 16.62], [-21.66, 5.0, 18.37], [-0.0, 7.5, 21.49], [-2.17, 6.25, 23.24], [-21.66, 5.0, 25.33], [-2.17, 3.75, 26.98], [-2.17, 6.27, 28.58], [-0.05, 4.99, 30.66], [-2.17, 3.75, 32.49], [-19.26, 1.02, 56.6], [-16.72, 0.28, 55.71], [-16.93, 5.12, 54.64], [-17.52, 2.14, 52.78], [-18.54, 6.42, 51.8], [-15.13, 6.26, 50.78], [-19.33, 0.86, 49.0], [-16.74, 0.17, 48.01], [-16.94, 5.01, 46.99], [-17.52, 2.11, 45.21], [-18.54, 6.42, 44.22], [-15.13, 6.26, 43.2], [-19.33, 0.86, 41.42], [-16.74, 0.17, 40.43], [-16.97, 5.01, 39.44], [-17.45, 2.02, 37.62], [-18.48, 6.39, 36.52], [-15.14, 6.22, 35.58], [-1.21, 6.02, 56.6], [-20.33, 5.28, 55.71], [-20.54, 2.62, 54.64], [-21.13, 7.14, 52.78], [-0.49, 3.92, 51.8], [-18.74, 3.76, 50.78], [-1.27, 5.87, 49.0], [-20.35, 5.17, 48.01], [-20.55, 2.51, 46.99], [-21.13, 7.12, 45.21], [-0.49, 3.92, 44.22], [-18.74, 3.76, 43.2], [-1.27, 5.87, 41.42], [-20.35, 5.17, 40.43], [-20.55, 2.51, 39.42], [-21.1, 7.09, 37.56], [-0.46, 3.93, 36.58], [-18.62, 3.71, 35.67], [-8.43, 1.02, 56.6], [-5.89, 0.28, 55.71], [-6.1, 5.12, 54.64], [-6.69, 2.14, 52.78], [-7.71, 6.42, 51.8], [-4.3, 6.26, 50.78], [-8.49, 0.86, 49.0], [-5.91, 0.17, 48.01], [-6.11, 5.01, 46.99], [-6.69, 2.11, 45.21], [-7.71, 6.42, 44.22], [-4.3, 6.26, 43.2], [-8.49, 0.86, 41.42], [-5.91, 0.17, 40.43], [-6.12, 5.0, 39.42], [-6.7, 1.97, 37.58], [-7.75, 6.29, 36.5], [-4.18, 6.15, 35.58], [-4.82, 3.52, 56.6], [-2.28, 2.78, 55.71], [-2.49, 0.12, 54.64], [-3.08, 4.64, 52.78], [-4.1, 1.42, 51.8], [-0.69, 1.26, 50.78], [-4.88, 3.36, 49.0], [-2.3, 2.67, 48.01], [-2.5, 0.01, 46.99], [-3.08, 4.61, 45.21], [-4.1, 1.42, 44.22], [-0.69, 1.26, 43.2], [-4.88, 3.36, 41.42], [-2.3, 2.67, 40.43], [-2.51, 0.0, 39.43], [-3.07, 4.51, 37.6], [-4.11, 1.31, 36.49], [-0.64, 1.31, 35.64], [-12.04, 6.02, 56.6], [-9.5, 5.28, 55.71], [-9.71, 2.62, 54.64], [-10.3, 7.14, 52.78], [-11.32, 3.92, 51.8], [-7.91, 3.76, 50.78], [-12.11, 5.87, 49.0], [-9.52, 5.17, 48.01], [-9.72, 2.51, 46.99], [-10.3, 7.12, 45.21], [-11.32, 3.92, 44.22], [-7.91, 3.76, 43.2], [-12.11, 5.87, 41.42], [-9.52, 5.17, 40.43], [-9.73, 2.5, 39.44], [-10.31, 7.04, 37.56], [-11.31, 3.88, 36.58], [-8.1, 3.62, 35.71], [-15.65, 3.52, 56.6], [-13.11, 2.78, 55.71], [-13.32, 0.12, 54.64], [-13.91, 4.64, 52.78], [-14.93, 1.42, 51.8], [-11.52, 1.26, 50.78], [-15.72, 3.36, 49.0], [-13.13, 2.67, 48.01], [-13.33, 0.01, 46.99], [-13.91, 4.61, 45.21], [-14.93, 1.42, 44.22], [-11.52, 1.26, 43.2], [-15.72, 3.36, 41.42], [-13.13, 2.67, 40.43], [-13.33, 7.5, 39.42], [-13.95, 4.54, 37.55], [-14.89, 1.36, 36.5], [-11.46, 1.24, 35.6]], "relaxed_positions_A": [[-15.16, 1.25, 7.4], [-19.49, 3.75, 9.14], [-17.33, 2.5, 11.25], [-15.16, 1.25, 12.88], [-19.5, 3.75, 14.53], [-17.33, 2.5, 16.62], [-15.16, 1.25, 18.37], [-15.16, 3.75, 21.49], [-17.33, 2.5, 23.24], [-15.16, 1.25, 25.33], [-17.33, 0.0, 26.98], [-17.33, 2.52, 28.65], [-15.17, 1.26, 30.76], [-17.34, 0.02, 32.51], [-17.33, 5.0, 7.4], [-21.66, 0.0, 9.14], [-19.49, 6.26, 11.25], [-17.33, 5.0, 12.88], [-21.66, 7.5, 14.53], [-19.5, 6.25, 16.62], [-17.33, 5.0, 18.37], [-17.33, 7.5, 21.49], [-19.5, 6.25, 23.24], [-17.33, 5.0, 25.33], [-19.5, 3.75, 26.98], [-19.49, 6.25, 28.63], [-17.32, 5.01, 30.76], [-19.57, 3.77, 32.39], [-10.83, 1.25, 7.4], [-15.16, 3.75, 9.14], [-13.0, 2.5, 11.25], [-10.83, 1.25, 12.88], [-15.16, 3.75, 14.53], [-13.0, 2.5, 16.62], [-10.83, 1.25, 18.37], [-10.83, 3.75, 21.49], [-13.0, 2.5, 23.24], [-10.83, 1.25, 25.33], [-13.0, 0.0, 26.98], [-13.0, 2.51, 28.64], [-10.82, 1.26, 30.75], [-12.99, 7.52, 32.47], [-12.99, 5.0, 7.4], [-17.32, 0.0, 9.14], [-15.16, 6.26, 11.25], [-13.0, 5.0, 12.88], [-17.33, 7.5, 14.53], [-15.16, 6.25, 16.62], [-13.0, 5.0, 18.37], [-13.0, 7.5, 21.49], [-15.16, 6.25, 23.24], [-13.0, 5.0, 25.33], [-15.16, 3.75, 26.98], [-15.17, 6.26, 28.65], [-13.0, 4.99, 30.75], [-15.16, 3.75, 32.52], [-6.5, 1.25, 7.4], [-10.83, 3.75, 9.14], [-8.66, 2.5, 11.25], [-6.5, 1.25, 12.88], [-10.83, 3.75, 14.53], [-8.67, 2.5, 16.62], [-6.5, 1.25, 18.37], [-6.5, 3.75, 21.49], [-8.67, 2.5, 23.24], [-6.5, 1.25, 25.33], [-8.67, 0.0, 26.98], [-8.68, 2.53, 28.62], [-6.52, 1.28, 30.69], [-8.65, 0.04, 32.5], [-8.66, 5.0, 7.4], [-12.99, 0.0, 9.14], [-10.83, 6.26, 11.25], [-8.67, 5.0, 12.88], [-13.0, 7.5, 14.53], [-10.83, 6.25, 16.62], [-8.67, 5.0, 18.37], [-8.67, 7.5, 21.49], [-10.83, 6.25, 23.24], [-8.67, 5.0, 25.33], [-10.83, 3.75, 26.98], [-10.83, 6.26, 28.65], [-8.66, 5.03, 30.74], [-10.82, 3.77, 32.49], [-2.16, 1.25, 7.4], [-6.49, 3.75, 9.14], [-4.33, 2.5, 11.25], [-2.17, 1.25, 12.88], [-6.5, 3.75, 14.53], [-4.33, 2.5, 16.62], [-2.17, 1.25, 18.37], [-2.17, 3.75, 21.49], [-4.33, 2.5, 23.24], [-2.17, 1.25, 25.33], [-4.33, 0.0, 26.98], [-4.33, 2.51, 28.63], [-2.16, 1.28, 30.72], [-4.36, 0.05, 32.41], [-4.33, 5.0, 7.4], [-8.66, 0.0, 9.14], [-6.5, 6.26, 11.25], [-4.33, 5.0, 12.88], [-8.67, 7.5, 14.53], [-6.5, 6.25, 16.62], [-4.33, 5.0, 18.37], [-4.33, 7.5, 21.49], [-6.5, 6.25, 23.24], [-4.33, 5.0, 25.33], [-6.5, 3.75, 26.98], [-6.5, 6.27, 28.63], [-4.32, 5.01, 30.7], [-6.44, 3.79, 32.43], [-19.49, 1.25, 7.4], [-2.16, 3.75, 9.14], [-21.66, 2.5, 11.25], [-19.5, 1.25, 12.88], [-2.17, 3.75, 14.53], [-21.66, 2.5, 16.62], [-19.5, 1.25, 18.37], [-19.5, 3.75, 21.49], [-21.66, 2.5, 23.24], [-19.5, 1.25, 25.33], [0.0, 0.0, 26.98], [-21.66, 2.48, 28.61], [-19.49, 1.23, 30.7], [0.0, 7.45, 32.42], [-21.66, 5.0, 7.4], [-4.33, 0.0, 9.14], [-2.16, 6.26, 11.25], [-21.66, 5.0, 12.88], [-4.33, 7.5, 14.53], [-2.17, 6.25, 16.62], [-21.66, 5.0, 18.37], [0.0, 7.5, 21.49], [-2.17, 6.25, 23.24], [-21.66, 5.0, 25.33], [-2.17, 3.75, 26.98], [-2.17, 6.28, 28.58], [-0.04, 5.0, 30.66], [-2.17, 3.77, 32.48], [-19.27, 0.99, 56.55], [-16.73, 0.25, 55.66], [-16.94, 5.09, 54.58], [-17.53, 2.11, 52.72], [-18.55, 6.39, 51.75], [-15.14, 6.23, 50.73], [-19.34, 0.83, 48.94], [-16.75, 0.14, 47.96], [-16.95, 4.98, 46.94], [-17.53, 2.09, 45.15], [-18.55, 6.39, 44.16], [-15.14, 6.23, 43.15], [-19.34, 0.83, 41.36], [-16.75, 0.14, 40.37], [-16.97, 4.95, 39.39], [-17.5, 2.02, 37.61], [-18.47, 6.44, 36.59], [-15.11, 6.23, 35.61], [-1.22, 6.0, 56.55], [-20.34, 5.25, 55.66], [-20.55, 2.59, 54.58], [-21.14, 7.11, 52.72], [-0.5, 3.89, 51.75], [-18.75, 3.73, 50.73], [-1.28, 5.84, 48.94], [-20.36, 5.14, 47.96], [-20.56, 2.48, 46.94], [-21.14, 7.09, 45.15], [-0.5, 3.89, 44.16], [-18.75, 3.73, 43.15], [-1.28, 5.84, 41.36], [-20.36, 5.14, 40.37], [-20.57, 2.46, 39.38], [-21.14, 7.08, 37.56], [-0.44, 3.96, 36.63], [-18.62, 3.73, 35.7], [-8.44, 0.99, 56.55], [-5.9, 0.25, 55.66], [-6.11, 5.09, 54.58], [-6.7, 2.11, 52.72], [-7.72, 6.39, 51.75], [-4.31, 6.23, 50.73], [-8.5, 0.83, 48.94], [-5.92, 0.14, 47.96], [-6.12, 4.98, 46.94], [-6.7, 2.09, 45.15], [-7.72, 6.39, 44.16], [-4.31, 6.23, 43.15], [-8.5, 0.83, 41.36], [-5.92, 0.14, 40.37], [-6.13, 4.95, 39.38], [-6.72, 1.97, 37.58], [-7.69, 6.35, 36.58], [-4.19, 6.17, 35.63], [-4.83, 3.49, 56.55], [-2.29, 2.75, 55.66], [-2.5, 0.09, 54.58], [-3.09, 4.61, 52.72], [-4.11, 1.39, 51.75], [-0.7, 1.23, 50.73], [-4.89, 3.34, 48.94], [-2.31, 2.64, 47.96], [-2.51, -0.02, 46.94], [-3.09, 4.59, 45.15], [-4.11, 1.39, 44.16], [-0.7, 1.23, 43.15], [-4.89, 3.34, 41.36], [-2.31, 2.64, 40.37], [-2.52, -0.05, 39.38], [-3.11, 4.5, 37.61], [-4.07, 1.36, 36.55], [-0.62, 1.32, 35.68], [-12.05, 6.0, 56.55], [-9.51, 5.25, 55.66], [-9.72, 2.59, 54.58], [-10.31, 7.11, 52.72], [-11.33, 3.89, 51.75], [-7.92, 3.73, 50.73], [-12.11, 5.84, 48.94], [-9.53, 5.14, 47.96], [-9.73, 2.48, 46.94], [-10.31, 7.09, 45.15], [-11.33, 3.89, 44.16], [-7.92, 3.73, 43.15], [-12.11, 5.84, 41.36], [-9.53, 5.14, 40.37], [-9.75, 2.45, 39.39], [-10.34, 7.03, 37.56], [-11.28, 3.92, 36.62], [-8.03, 3.66, 35.74], [-15.66, 3.49, 56.55], [-13.12, 2.75, 55.66], [-13.33, 0.09, 54.58], [-13.92, 4.61, 52.72], [-14.94, 1.39, 51.75], [-11.53, 1.23, 50.73], [-15.72, 3.34, 48.94], [-13.14, 2.64, 47.96], [-13.34, -0.02, 46.94], [-13.92, 4.59, 45.15], [-14.94, 1.39, 44.16], [-11.53, 1.23, 43.15], [-15.72, 3.34, 41.36], [-13.14, 2.64, 40.37], [-13.35, 7.45, 39.37], [-13.97, 4.53, 37.53], [-14.87, 1.39, 36.55], [-11.44, 1.25, 35.64]], "largest_force_eV_per_A": 0.015}, "notes_on_the_results": {"warnings": ["Spin–orbit coupling may close or invert Bi₂GeTe₄'s gap, so its edges may be out by a few tenths of an eV.", "The comparison with measurements had no search of the whole zone, and took every spin–orbit shift from r²SCAN, so it doesn't test how the edges of Bi₂GeTe₄ and Te are found here."], "why_null": "Values of valence_offset_eV, conduction_offset_eV, interface_dipole_eV and alignment that aren't known to be sound are left out."}, "run_times": ["structure search with the learned potential PET-MAD and D3 (248 atoms): 295 s on 16 vCPUs (AMD EPYC).", "r²SCAN+rVV10 potentials and edges of a bulk crystal in our DFT code, 2 runs (3 to 7 atoms): 4 to 7 s each on 16 vCPUs (AMD EPYC).", "HSE06 band edges of a bulk crystal in our DFT code, 2 runs (3 to 7 atoms): 7 to 14 s each on 16 vCPUs (AMD EPYC).", "r²SCAN+rVV10 relaxation of a slab in our DFT code (248 atoms): 808 s on 60 vCPUs (AMD EPYC).", "r²SCAN+rVV10 single point of a slab in our DFT code (248 atoms): 660 s on 60 vCPUs (Intel Xeon).", "r²SCAN+rVV10 relaxation of a slab in our DFT code, 2 runs (108 to 140 atoms): 195 to 239 s each on 16 vCPUs (AMD EPYC).", "r²SCAN+rVV10 single point of a slab in our DFT code, 2 runs (108 to 140 atoms): 111 to 296 s each on 16 vCPUs (AMD EPYC).", "r²SCAN+rVV10 relaxation of a slab in our DFT code, with no result as it stopped with an error, 2 runs: 355 to 527 s each on 16 vCPUs (Intel Xeon).", "HSE06 band edges of Bi₂GeTe₄, at listed points and over the zone, in our DFT code (7 atoms): 21 s on 16 vCPUs (Intel Xeon).", "HSE06 band edges of Bi₂GeTe₄ over the zone, without and with spin–orbit coupling, each started from r²SCAN, in our DFT code (7 atoms): 93 s on 16 vCPUs (Intel Xeon).", "HSE06 band edges of Te, at listed points and over the zone, in our DFT code (3 atoms): 18 s on 16 vCPUs (AMD EPYC).", "HSE06 band edges of Te over the zone, without and with spin–orbit coupling, each started from r²SCAN, in our DFT code (3 atoms): 130 s on 16 vCPUs (Intel Xeon)."]}